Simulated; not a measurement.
{"formula": "RbGdTe2O8", "space_group": "C2/c", "property": "orbital make-up of the electronic states", "method": {"name": "r²SCAN, with Löwdin's projections of the states", "program": "our DFT code", "known_error": "In our tests on 61 crystals, our DFT code and VASP agreed within 0.05 eV on a centre and 1 point on a share nine times in ten, but another choice of orbitals often changes a share by 10 to 60% of itself, and typically moves a centre by 0.1 eV, or by 0.3 for an early metal's d and 0.7 for a metal's p."}, "notes": ["Our DFT code projects the states on free atoms' orbitals, made orthogonal by Löwdin's method, and our own script averages over energy, so counts and shares are approximate.", "A shell's centre is the mean energy of the middle 80% of its filled states, over all its element's atoms, and its marks are the means around their 10% and 90% points. Its count includes its share of the bonds, so a formally empty shell has one too.", "What a shell has below the lowest energy that is counted, as in the 2s bands of N, O and F, is left out, so its count can be short.", "r²SCAN puts Gd's filled 4f states about 3 eV too high, and its empty ones too low.", "Energies are from the valence-band top, and states are counted down to −12 eV, or −17 for Rb 4p and Te 5s. A shell may have gaps between its marks, so its centre is a mean and needn't be a level. Weight in a distant band can pull a mark far out, and the centre too.", "The shares of the highest filled and the lowest empty state are means over any states that are degenerate with them. Those within 0.3 eV can differ, since a flatter band nearby can outweigh that state.", "The rest of the states lies in shells that aren't named, such as most elements' outer s, or in no orbital, as between the atoms. Most metals' empty p shells aren't projected on, so their neighbours' counts and shares take in part of that weight.", "The d shell of Gd is wide enough to take in part of the neighbours' states, so its weight in the filled states can be too high.", "These states are calculated without spin–orbit coupling, which would split Gd 4f, Rb 4p and Te 5p.", "The remaining notes are on the crystal's structure and ground state.", "The gap in r²SCAN is typically 20 to 30% too narrow, by our tests.", "r²SCAN can choose the wrong magnetic order, or give one to a crystal that really has none."], "caution": "The crystal's structure or ground state is in some doubt; see the notes after the results.", "structure": {"cell": {"a": 10.672, "b": 10.829, "c": 7.279, "beta": 129.28}, "sites": [["Rb", "4e", 0, 0.2004, 0.25], ["Gd", "4e", 0, 0.7862, 0.25], ["Te", "8f", 0.1907, 0.4889, 0.6973], ["O", "8f", 0.0222, 0.3922, 0.9697], ["O", "8f", 0.1288, 0.0822, 0.686], ["O", "8f", 0.1824, 0.4308, 0.4327], ["O", "8f", 0.224, 0.1602, 0.141]], "relaxed_in": "r²SCAN", "starting_structure": "a guess, made by putting other elements into another crystal's structure, and relaxing or resizing it with learned potentials"}, "values": {"filled_shells": {"Rb 4p": {"electrons_per_atom": 6.0, "centre_eV": -7.88, "lower_mark_eV": -8.0, "upper_mark_eV": -7.2}, "Gd 5d": {"electrons_per_atom": 1.2, "centre_eV": -2.72, "lower_mark_eV": -6.2, "upper_mark_eV": -0.8}, "Gd 4f": {"electrons_per_atom": 7.1, "centre_eV": -2.17, "lower_mark_eV": -2.5, "upper_mark_eV": -1.6}, "Te 5s": {"electrons_per_atom": 0.7, "centre_eV": -9.41, "lower_mark_eV": -10.8, "upper_mark_eV": -6.7}, "Te 5p": {"electrons_per_atom": 1.3, "centre_eV": -5.19, "lower_mark_eV": -7.5, "upper_mark_eV": -3.1}, "O 2p": {"electrons_per_atom": 5.0, "centre_eV": -2.11, "lower_mark_eV": -5.9, "upper_mark_eV": -0.4}}, "shares_within_0.3_eV_of_the_valence_band_top_percent": {"O 2p": 95, "Gd 4f": 2, "Gd 5d": 1, "the rest": 2}, "shares_within_0.3_eV_of_the_conduction_band_bottom_percent": {"O 2p": 42, "Te 5s": 28, "Gd 5d": 1, "Te 5p": 1, "Gd 4f": 1, "the rest": 27}, "shares_of_the_highest_filled_state_percent": {"O 2p": 96, "Gd 4f": 2, "Gd 5d": 1, "the rest": 2}, "shares_of_the_lowest_empty_state_percent": {"O 2p": 39, "Te 5s": 27, "Gd 5d": 1, "Te 5p": 1, "the rest": 32}}, "ground_state": {"method": "r²SCAN", "program": "our DFT code", "energy_above_hull_meV_per_atom": 0, "magnetic_order": "antiferromagnetic", "kind_of_order_is_decided_in_this_method": false}, "notes_on_the_results": {"notes": ["The highest energy at which Rb 4p holds most of the states is −7.60 eV, with no empty range between that and the next filled states.", "The remaining notes are on the crystal's structure and ground state.", "The magnetic order is undecided, since the lowest states are too close to rank with confidence.", "The gap depends on the order: in r²SCAN and on the same k-points, another state, with a net moment of 7.0 μB per formula unit, has a gap that is 0.07 eV narrower."]}, "run_times": {"this_property": ["Our DFT code, r²SCAN single point with density of states (24 atoms, 80 k-points, 810-point k-mesh for the density of states, spin-polarised): 7.3 min on 16 vCPUs (Intel Xeon)."]}}